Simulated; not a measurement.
{"material": "P-3m1 La₂O₃(0001) on I4₁/amd HfSiO₄(100)", "family": "junctions of semiconductors and insulators", "design": {"substrate": "HfSiO4", "film": "La2O3", "fit": 1}, "method": "One abrupt interface between two stoichiometric slabs in vacuum, at 0 K, with the film strained to the substrate. Indices are on the axes of each space group's standard setting. Each crystal was relaxed beforehand in r²SCAN+rVV10 in VASP. The learned potential PET-MAD ranked its faces and endings, and with D3 chose the arrangement, and but for magnetic metals and some other magnets set the film's thinning and inner displacements and each slab's far face, which DFT holds as they are. r²SCAN+rVV10 in our DFT code (PAW, 480 eV, dipole correction) relaxed up to 6 Å on each side of the interface, and the same atoms of each slab alone, for up to three pairs of endings. The values are those of the pair with the highest work of separation less the cost of its two cuts, which is the potential's less what the bare slabs gain in DFT. Band edges are those of the unstrained bulk crystals in HSE06, plus any spin–orbit shift from r²SCAN in VASP, lined up by the atoms' potentials in each slab's middle, and followed to the interface along any field there.", "check_against_measurements": {"summary": "The valence offsets were compared with published measurements on 103 pairs, whatever face was measured, and the conduction offsets on 40, many of them derived from measured gaps. They were 0.91 and 0.93 eV off (root mean square). Half of the valence offsets were within 0.38 eV, but 19 missed by over 1 eV, and the worst by 3.9 eV. Sorted afterwards, those with a face that is said to be made neutral by a partly filled plane, or with a warning of a field, did no better than predicting no change, and those with a gap of over 6 eV were about 1.2 eV off. The work and the dipole are unchecked. About a fifth of the library was added after this comparison: most of its magnets, ordered alloys and semimetals, every crystal of over 24 atoms, and those with Pr, Nd or a noble gas.", "properties": {"valence offset": {"bar": "missed, with a mean error in a change of 0.92 eV, against a bar of 0.35 and 1.76 for predicting no change", "least_change_taken_as_resolved": "0.95 eV"}, "conduction offset": {"bar": "missed, with a mean error in a change of 0.70 eV, against a bar of 0.35 and 1.42 for predicting no change", "least_change_taken_as_resolved": "0.95 eV"}}}, "warnings": ["Nothing tests how far the two crystals would react in time, or whether this interface could be grown. Other faces, endings or oxygen contents can give very different values."], "caution": "Some of these results are doubtful; see the notes after them.", "substrate": {"formula": "HfSiO4", "space_group": "I4_1/amd", "lattice_lengths_A": [6.557, 6.557, 5.963], "face": "(100)", "cells_in_the_ending": 1, "outer_planes_before_relaxing": "O₂, Hf₂Si₂O₄ at 1.2 Å, O₂ at 2.4 Å", "on_the_relaxed_bare_face": "each element's outermost atom lies at a depth of 0.0 Å for O, 1.1 Å for Si and 1.2 Å for Hf", "hse06_gap_eV": 7.29, "r2scan_rvv10_gap_without_spin_orbit_coupling_eV": 6.06, "spin_orbit_coupling_included": true, "bare_ionisation_energy_eV": 9.15, "bare_electron_affinity_eV": 1.86}, "film": {"formula": "La2O3", "space_group": "P-3m1", "lattice_lengths_A": [3.924, 3.924, 6.077], "face": "(0001)", "cells_in_the_ending": 1, "outer_planes_before_relaxing": "O, La at 0.7 Å, O at 2.1 Å", "on_the_relaxed_bare_face": "each element's outermost atom lies at a depth of 0.0 Å for O and 0.6 Å for La", "note": "The lattice lengths are the unstrained crystal's, and the bare levels the strained film's.", "hse06_gap_eV": 5.27, "r2scan_rvv10_gap_without_spin_orbit_coupling_eV": 4.18, "spin_orbit_coupling_included": true, "bare_ionisation_energy_eV": 6.46, "bare_electron_affinity_eV": 1.18}, "fit": "6 cells of La₂O₃(0001) on 2 of HfSiO₄(100), with [1-100] along [010], in 78.2 Å² and 234 atoms; the film is strained by +1.3% and −3.5% in the plane and +1.7% along its normal", "values": {"valence_offset_eV": 1.15, "conduction_offset_eV": -0.86, "work_of_separation_J_per_m2": 1.93, "shortest_distance_across_A": 2.0, "interface_dipole_eV": -1.54, "alignment": "straddling (type I), with the lower conduction edge in La₂O₃ and the higher valence edge in La₂O₃"}, "standard_errors": {}, "definitions": {"valence_offset_eV": "The film's valence edge less the substrate's.", "conduction_offset_eV": "The film's conduction edge less the substrate's.", "work_of_separation_J_per_m2": "The energy to part the interface into two relaxed slabs, with the film still strained.", "shortest_distance_across_A": "The shortest distance between an atom of the substrate and one of the film.", "interface_dipole_eV": "How far joining raises the film's levels against the substrate's, from where a common vacuum level puts them."}, "search": ["the learned potential PET-MAD, with D3's dispersion, relaxed 32 placings, and has a work of separation of 2.07 J/m² for this one", "HfSiO₄ ends, before relaxing and in one cell of its face, in O₂, Hf₂Si₂O₄ at 1.2 Å, O₂ at 2.4 Å", "La₂O₃ ends, before relaxing and in one cell of its face, in O, La at 0.7 Å, O at 2.1 Å"], "other_endings": [], "bonding": "shortest distance across 2.00 Å (O–Hf, the film's atom first); contacts within 1.17 times their covalent radii and 0.7 Å of both atoms' shortest: O–Hf 5.1 per nm² at 2.00–2.09 Å, La–O 14.1 per nm² at 2.50–3.18 Å", "structure": {"cell_A": [[0.0, 6.557, 0.0], [-11.925, 0.0, 0.0], [0.0, 0.0, 50.4]], "symbols": "O O Hf Hf Si Si O O O O O O O O Hf Hf Si Si O O O O O O O O Hf Hf Si Si O O O O O O O O Hf Hf Si Si O O O O O O O O Hf Hf Si Si O O O O O O O O Hf Hf Si Si O O O O O O O O Hf Hf Si Si O O O O O O O O Hf Hf Si Si O O O O O O O O Hf Hf Si Si O O O O O O O O Hf Hf Si Si O O O O O O O O Hf Hf Si Si O O O O O O O O Hf Hf Si Si O O O O O O O La O La O O La O La O O La O La O O La O La O O La O La O O La O La O O La O La O O La O La O O La O La O O La O La O O La O La O O La O La O O La O La O O La O La O O La O La O O La O La O O La O La O O La O La O", "substrate_atoms": 144, "positions_from_the_learned_potential_A": [[-1.24, 3.28, 6.74], [-0.25, 0.0, 6.74], [-4.54, 6.56, 7.98], [-2.91, 3.28, 7.98], [-6.0, 3.28, 7.8], [-1.46, 6.55, 7.8], [-4.85, 2.09, 7.8], [-2.6, 1.18, 7.8], [-4.85, 4.46, 7.79], [-2.6, 5.37, 7.8], [-0.48, 6.56, 9.15], [-1.02, 3.28, 9.15], [-4.08, 6.56, 10.0], [-3.38, 3.28, 10.0], [-1.47, 3.28, 11.2], [-5.98, 6.56, 11.2], [-2.99, 6.56, 11.21], [-4.46, 3.28, 11.21], [-1.92, 5.34, 11.21], [-5.53, 4.49, 11.21], [-1.92, 1.21, 11.21], [-5.54, 2.06, 11.21], [-3.4, 3.28, 12.42], [-4.06, 6.56, 12.42], [-1.08, 3.28, 13.28], [-0.41, 6.56, 13.28], [-4.47, 6.56, 14.49], [-2.98, 3.28, 14.49], [-5.96, 3.28, 14.49], [-1.49, 6.56, 14.49], [-4.89, 2.07, 14.49], [-2.57, 1.21, 14.49], [-4.89, 4.49, 14.49], [-2.57, 5.34, 14.49], [-0.41, 0.0, 15.7], [-1.08, 3.28, 15.7], [-4.06, 6.56, 16.55], [-3.4, 3.28, 16.55], [-1.49, 3.28, 17.77], [-5.96, 6.56, 17.77], [-2.98, 6.56, 17.77], [-4.47, 3.28, 17.77], [-1.9, 5.34, 17.77], [-5.55, 4.49, 17.77], [-1.9, 1.21, 17.77], [-5.55, 2.07, 17.77], [-3.4, 3.28, 18.98], [-4.06, 6.56, 18.98], [-1.08, 3.28, 19.83], [-0.41, 6.56, 19.83], [-4.47, 6.55, 21.04], [-2.97, 3.28, 21.03], [-5.96, 3.28, 21.04], [-1.49, 6.56, 21.05], [-4.89, 2.06, 21.05], [-2.57, 1.21, 21.05], [-4.89, 4.49, 21.05], [-2.57, 5.35, 21.06], [-0.43, 0.01, 22.27], [-1.06, 3.28, 22.25], [-4.07, 6.53, 23.16], [-3.38, 3.26, 23.1], [-1.46, 3.29, 24.31], [-5.98, 6.54, 24.34], [-2.99, 6.54, 24.36], [-4.47, 3.25, 24.28], [-1.9, 5.34, 24.38], [-5.51, 4.49, 24.26], [-1.96, 1.24, 24.34], [-5.55, 2.04, 24.32], [-3.52, 3.29, 25.58], [-3.93, 0.01, 25.69], [-7.2, 3.28, 6.74], [-6.21, 0.0, 6.74], [-10.51, 6.56, 7.98], [-8.87, 3.28, 7.98], [-0.04, 3.28, 7.8], [-7.42, 6.55, 7.8], [-10.82, 2.09, 7.8], [-8.56, 1.18, 7.8], [-10.82, 4.46, 7.79], [-8.56, 5.37, 7.8], [-6.44, 6.56, 9.15], [-6.98, 3.28, 9.15], [-10.04, 6.56, 10.0], [-9.34, 3.28, 10.0], [-7.43, 3.28, 11.2], [-0.02, 6.56, 11.2], [-8.95, 6.56, 11.21], [-10.43, 3.28, 11.21], [-7.88, 5.34, 11.21], [-11.5, 4.49, 11.21], [-7.88, 1.21, 11.21], [-11.5, 2.06, 11.21], [-9.36, 3.28, 12.42], [-10.02, 6.56, 12.42], [-7.04, 3.28, 13.28], [-6.38, 6.56, 13.28], [-10.43, 6.56, 14.49], [-8.94, 3.28, 14.49], [-11.92, 3.28, 14.49], [-7.45, 6.56, 14.49], [-10.85, 2.07, 14.49], [-8.53, 1.21, 14.49], [-10.85, 4.49, 14.49], [-8.53, 5.34, 14.49], [-6.38, 0.0, 15.7], [-7.04, 3.28, 15.7], [-10.02, 6.56, 16.55], [-9.36, 3.28, 16.55], [-7.45, 3.28, 17.77], [-11.92, 6.56, 17.77], [-8.94, 6.56, 17.77], [-10.43, 3.28, 17.77], [-7.87, 5.34, 17.77], [-11.51, 4.49, 17.77], [-7.87, 1.21, 17.77], [-11.51, 2.07, 17.77], [-9.36, 3.28, 18.98], [-10.02, 6.56, 18.98], [-7.04, 3.28, 19.83], [-6.38, 6.56, 19.83], [-10.44, 0.0, 21.03], [-8.94, 3.28, 21.04], [-11.92, 3.28, 21.03], [-7.45, 0.0, 21.04], [-10.84, 2.07, 21.05], [-8.52, 1.22, 21.05], [-10.85, 4.49, 21.05], [-8.53, 5.35, 21.05], [-6.4, 0.0, 22.27], [-7.02, 3.28, 22.26], [-10.02, 0.03, 23.1], [-9.32, 3.29, 23.16], [-7.42, 3.28, 24.32], [-0.01, 0.01, 24.36], [-8.97, 0.02, 24.31], [-10.43, 3.29, 24.34], [-7.93, 5.33, 24.32], [-11.49, 4.51, 24.3], [-7.89, 1.23, 24.4], [-11.46, 2.05, 24.26], [-9.5, 3.26, 25.68], [-9.98, 6.5, 25.58], [-10.7, 1.96, 43.66], [-0.76, 0.93, 43.01], [-10.7, 6.27, 41.44], [-10.7, 1.83, 39.92], [-0.76, 0.79, 39.23], [-10.7, 1.81, 37.46], [-0.76, 0.78, 36.79], [-10.7, 6.21, 35.26], [-10.7, 1.8, 33.74], [-0.76, 0.76, 33.06], [-10.65, 1.79, 31.31], [-0.75, 0.76, 30.56], [-11.19, 6.03, 29.0], [-10.76, 1.59, 27.37], [-0.55, 0.26, 26.36], [-2.75, 1.96, 43.66], [-4.74, 0.93, 43.01], [-2.75, 6.27, 41.44], [-2.75, 1.83, 39.92], [-4.74, 0.79, 39.23], [-2.75, 1.81, 37.46], [-4.74, 0.78, 36.79], [-2.75, 6.21, 35.26], [-2.75, 1.8, 33.74], [-4.74, 0.76, 33.06], [-2.76, 1.83, 31.27], [-4.72, 0.73, 30.54], [-2.55, 0.03, 28.89], [-2.53, 1.71, 27.23], [-6.48, 6.34, 26.28], [-0.76, 5.24, 43.66], [-2.75, 4.2, 43.01], [-0.76, 3.0, 41.44], [-0.76, 5.11, 39.92], [-2.75, 4.07, 39.23], [-0.76, 5.09, 37.46], [-2.75, 4.05, 36.79], [-0.76, 2.93, 35.26], [-0.76, 5.08, 33.74], [-2.75, 4.04, 33.06], [-0.79, 5.03, 31.25], [-2.78, 4.03, 30.61], [-0.17, 2.71, 28.95], [-0.91, 4.93, 27.72], [-2.86, 3.8, 28.23], [-6.73, 1.96, 43.66], [-8.72, 0.93, 43.01], [-6.72, 6.27, 41.44], [-6.73, 1.83, 39.92], [-8.71, 0.79, 39.23], [-6.72, 1.81, 37.46], [-8.71, 0.78, 36.79], [-6.72, 6.21, 35.26], [-6.72, 1.8, 33.74], [-8.71, 0.76, 33.06], [-6.76, 1.73, 31.24], [-8.76, 0.74, 30.61], [-6.15, 5.91, 28.97], [-6.84, 1.61, 27.66], [-8.8, 0.56, 28.16], [-4.74, 5.24, 43.66], [-6.73, 4.2, 43.01], [-4.73, 3.0, 41.44], [-4.74, 5.11, 39.92], [-6.72, 4.07, 39.23], [-4.74, 5.09, 37.46], [-6.72, 4.05, 36.79], [-4.74, 2.93, 35.26], [-4.74, 5.08, 33.74], [-6.72, 4.04, 33.06], [-4.7, 5.06, 31.31], [-6.72, 4.03, 30.56], [-5.28, 2.72, 28.93], [-4.85, 4.78, 27.33], [-6.86, 3.51, 26.32], [-8.71, 5.24, 43.66], [-10.7, 4.2, 43.01], [-8.71, 3.0, 41.44], [-8.71, 5.11, 39.92], [-10.7, 4.07, 39.23], [-8.71, 5.09, 37.46], [-10.7, 4.05, 36.79], [-8.71, 2.93, 35.26], [-8.71, 5.08, 33.74], [-10.7, 4.04, 33.06], [-8.71, 5.12, 31.28], [-10.67, 4.03, 30.54], [-8.62, 3.36, 28.89], [-8.53, 4.99, 27.24], [-0.89, 3.11, 26.24]], "relaxed_positions_A": [[-1.24, 3.28, 6.74], [-0.25, 0.0, 6.74], [-4.54, 6.56, 7.98], [-2.91, 3.28, 7.98], [-6.0, 3.28, 7.8], [-1.46, 6.55, 7.8], [-4.85, 2.09, 7.8], [-2.6, 1.18, 7.8], [-4.85, 4.46, 7.79], [-2.6, 5.37, 7.8], [-0.48, 6.56, 9.15], [-1.02, 3.28, 9.15], [-4.08, 6.56, 10.0], [-3.38, 3.28, 10.0], [-1.47, 3.28, 11.2], [-5.98, 6.56, 11.2], [-2.99, 6.56, 11.21], [-4.46, 3.28, 11.21], [-1.92, 5.34, 11.21], [-5.53, 4.49, 11.21], [-1.92, 1.21, 11.21], [-5.54, 2.06, 11.21], [-3.4, 3.28, 12.42], [-4.06, 6.56, 12.42], [-1.08, 3.28, 13.28], [-0.41, 6.56, 13.28], [-4.47, 6.56, 14.49], [-2.98, 3.28, 14.49], [-5.96, 3.28, 14.49], [-1.49, 6.56, 14.49], [-4.89, 2.07, 14.49], [-2.57, 1.21, 14.49], [-4.89, 4.49, 14.49], [-2.57, 5.34, 14.49], [-0.41, 0.0, 15.7], [-1.08, 3.28, 15.7], [-4.06, 6.56, 16.55], [-3.4, 3.28, 16.55], [-1.49, 3.28, 17.77], [-5.96, 6.56, 17.77], [-2.98, 6.56, 17.77], [-4.47, 3.28, 17.77], [-1.9, 5.34, 17.77], [-5.55, 4.49, 17.77], [-1.9, 1.21, 17.77], [-5.55, 2.07, 17.77], [-3.4, 3.28, 18.98], [-4.06, 6.56, 18.98], [-1.08, 3.28, 19.83], [-0.41, 6.56, 19.83], [-4.47, 6.56, 21.06], [-2.97, 3.28, 21.04], [-5.96, 3.28, 21.04], [-1.49, 6.56, 21.05], [-4.89, 2.06, 21.05], [-2.57, 1.21, 21.05], [-4.89, 4.49, 21.04], [-2.56, 5.35, 21.05], [-0.43, 0.01, 22.27], [-1.06, 3.27, 22.25], [-4.06, 6.54, 23.16], [-3.39, 3.27, 23.1], [-1.46, 3.29, 24.32], [-5.98, 6.54, 24.35], [-2.99, 6.55, 24.36], [-4.47, 3.26, 24.28], [-1.9, 5.34, 24.37], [-5.51, 4.5, 24.26], [-1.95, 1.24, 24.34], [-5.55, 2.04, 24.31], [-3.52, 3.29, 25.58], [-3.93, 0.01, 25.69], [-7.2, 3.28, 6.74], [-6.21, 0.0, 6.74], [-10.51, 6.56, 7.98], [-8.87, 3.28, 7.98], [-0.04, 3.28, 7.8], [-7.42, 6.55, 7.8], [-10.82, 2.09, 7.8], [-8.56, 1.18, 7.8], [-10.82, 4.46, 7.79], [-8.56, 5.37, 7.8], [-6.44, 6.56, 9.15], [-6.98, 3.28, 9.15], [-10.04, 6.56, 10.0], [-9.34, 3.28, 10.0], [-7.43, 3.28, 11.2], [-0.02, 6.56, 11.2], [-8.95, 6.56, 11.21], [-10.43, 3.28, 11.21], [-7.88, 5.34, 11.21], [-11.5, 4.49, 11.21], [-7.88, 1.21, 11.21], [-11.5, 2.06, 11.21], [-9.36, 3.28, 12.42], [-10.02, 6.56, 12.42], [-7.04, 3.28, 13.28], [-6.38, 6.56, 13.28], [-10.43, 6.56, 14.49], [-8.94, 3.28, 14.49], [-11.92, 3.28, 14.49], [-7.45, 6.56, 14.49], [-10.85, 2.07, 14.49], [-8.53, 1.21, 14.49], [-10.85, 4.49, 14.49], [-8.53, 5.34, 14.49], [-6.38, 0.0, 15.7], [-7.04, 3.28, 15.7], [-10.02, 6.56, 16.55], [-9.36, 3.28, 16.55], [-7.45, 3.28, 17.77], [-11.92, 6.56, 17.77], [-8.94, 6.56, 17.77], [-10.43, 3.28, 17.77], [-7.87, 5.34, 17.77], [-11.51, 4.49, 17.77], [-7.87, 1.21, 17.77], [-11.51, 2.07, 17.77], [-9.36, 3.28, 18.98], [-10.02, 6.56, 18.98], [-7.04, 3.28, 19.83], [-6.38, 6.56, 19.83], [-10.44, 0.0, 21.05], [-8.94, 3.28, 21.06], [-11.92, 3.28, 21.04], [-7.45, 0.0, 21.04], [-10.84, 2.07, 21.04], [-8.52, 1.22, 21.04], [-10.85, 4.49, 21.05], [-8.53, 5.35, 21.04], [-6.4, -0.0, 22.27], [-7.02, 3.28, 22.26], [-10.02, 0.03, 23.1], [-9.33, 3.29, 23.15], [-7.42, 3.28, 24.34], [-0.01, 0.01, 24.37], [-8.97, 0.01, 24.31], [-10.43, 3.29, 24.34], [-7.93, 5.32, 24.32], [-11.49, 4.52, 24.28], [-7.89, 1.23, 24.38], [-11.46, 2.04, 24.26], [-9.5, 3.25, 25.67], [-9.98, 6.49, 25.57], [-10.71, 1.95, 43.68], [-0.78, 0.91, 43.03], [-10.71, 6.26, 41.47], [-10.71, 1.81, 39.95], [-0.77, 0.78, 39.25], [-10.71, 1.8, 37.49], [-0.77, 0.76, 36.81], [-10.71, 6.19, 35.29], [-10.71, 1.78, 33.76], [-0.77, 0.75, 33.08], [-10.67, 1.77, 31.31], [-0.76, 0.74, 30.59], [-11.16, 6.02, 29.0], [-10.76, 1.58, 27.39], [-0.56, 0.25, 26.37], [-2.76, 1.95, 43.68], [-4.75, 0.91, 43.03], [-2.76, 6.26, 41.47], [-2.76, 1.81, 39.95], [-4.75, 0.78, 39.25], [-2.76, 1.8, 37.49], [-4.75, 0.76, 36.81], [-2.76, 6.19, 35.29], [-2.76, 1.78, 33.76], [-4.75, 0.75, 33.08], [-2.77, 1.8, 31.28], [-4.73, 0.71, 30.57], [-2.59, -0.0, 28.88], [-2.52, 1.71, 27.24], [-6.49, 6.35, 26.28], [-0.78, 5.23, 43.68], [-2.77, 4.19, 43.03], [-0.77, 2.98, 41.47], [-0.78, 5.09, 39.95], [-2.76, 4.06, 39.25], [-0.77, 5.08, 37.49], [-2.76, 4.04, 36.81], [-0.77, 2.91, 35.29], [-0.77, 5.06, 33.76], [-2.76, 4.03, 33.08], [-0.81, 5.01, 31.24], [-2.8, 4.0, 30.63], [-0.23, 2.67, 28.96], [-0.91, 4.93, 27.75], [-2.87, 3.79, 28.24], [-6.74, 1.95, 43.68], [-8.73, 0.91, 43.03], [-6.73, 6.26, 41.47], [-6.74, 1.81, 39.95], [-8.72, 0.78, 39.25], [-6.74, 1.8, 37.49], [-8.72, 0.76, 36.81], [-6.74, 6.19, 35.29], [-6.74, 1.78, 33.76], [-8.72, 0.75, 33.08], [-6.77, 1.72, 31.22], [-8.77, 0.72, 30.62], [-6.19, 5.89, 28.98], [-6.85, 1.61, 27.69], [-8.8, 0.56, 28.16], [-4.75, 5.23, 43.68], [-6.74, 4.19, 43.03], [-4.75, 2.98, 41.47], [-4.75, 5.09, 39.95], [-6.74, 4.06, 39.25], [-4.75, 5.08, 37.49], [-6.74, 4.04, 36.81], [-4.75, 2.91, 35.29], [-4.75, 5.06, 33.76], [-6.74, 4.03, 33.08], [-4.72, 5.04, 31.32], [-6.73, 4.02, 30.58], [-5.25, 2.72, 28.93], [-4.84, 4.78, 27.35], [-6.85, 3.51, 26.32], [-8.73, 5.23, 43.68], [-10.72, 4.19, 43.03], [-8.72, 2.98, 41.47], [-8.73, 5.09, 39.95], [-10.71, 4.06, 39.25], [-8.72, 5.08, 37.49], [-10.71, 4.04, 36.81], [-8.72, 2.91, 35.29], [-8.72, 5.06, 33.76], [-10.71, 4.03, 33.08], [-8.72, 5.1, 31.29], [-10.68, 4.01, 30.57], [-8.67, 3.34, 28.88], [-8.53, 5.0, 27.25], [-0.87, 3.13, 26.24]], "largest_force_eV_per_A": 0.065}, "notes_on_the_results": {"warnings": ["The joined cell has rearranged, moving an atom of O in La₂O₃ by 2.4 Å, and another search could end elsewhere."]}, "run_times": ["structure search with the learned potential PET-MAD and D3 (234 atoms): 662 s on 16 vCPUs (AMD EPYC).", "r²SCAN+rVV10 potentials and edges of a bulk crystal in our DFT code, 2 runs (5 to 12 atoms): 6 to 7 s each on 16 vCPUs (AMD EPYC).", "HSE06 band edges of a bulk crystal in our DFT code, 2 runs (5 to 12 atoms): 7 to 29 s each on 16 vCPUs (AMD EPYC, Intel Xeon).", "r²SCAN+rVV10 relaxation of a slab in our DFT code, 3 runs (90 to 234 atoms): 83 to 1,270 s each on 16 vCPUs (AMD EPYC).", "r²SCAN+rVV10 single point of a slab in our DFT code, 3 runs (90 to 234 atoms): 53 to 318 s each on 16 vCPUs (AMD EPYC)."]}